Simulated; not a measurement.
{"film": "amorphous In–Zn oxide (In:Zn = 5:1)", "defect": "one H in an oxygen vacancy", "series": "Single H atoms in oxygen vacancies in amorphous In–Zn oxide (In:Zn = 5:1), from site to site", "method": "Plane-wave PAW DFT in our DFT code, at the one k-point (¼, ¼, ¼) and at the film's own fixed lattice. r²SCAN found the structures, with the middle of a smooth cutoff at 330 eV in the searches and then at 540 eV. HSE06, DD-PBE0 and HISS are single points at those structures, at 510 eV. DD-PBE0 has 1/ε∞ = 0.244 of exact exchange, by the film's calculated ε∞, and HISS is a double range-separated hybrid. An even number of electrons was relaxed without spin, and then tested for a lower magnetic state in r²SCAN, but in the hybrids only at saddles with a narrow gap. \"HSE06, relaxed\" is no single point, but has each structure converged again in HSE06. At each charge DFT relaxed starting structures about the site, and for a full shell that stayed there a learned potential proposed more. The lowest form at the site was taken, which needn't be the lowest in the cell. Where hops were searched, it then settled, step by step, into any lower minimum that it reaches with its electrons kept, either over less than 0.2 eV or, if that minimum is no hop away, by a way no higher than its lowest hop. Values are for the settled form unless they say otherwise. Only forms with the H on metal were searched, and a hydroxyl beside trapped electrons may lie lower. Further electrons count as the defect's if a metal within 4.2 Å of the H has a good share of them, so their trap may be a new bond beside it. Some starts at −1 moved metals or an O by 1 to 3 Å to make room for one, and how fast such a form arises is unknown. The learned potential followed up only the first round of those starts, and only where that gave a new or lower form. A hop moves an O or H by over 1.5 Å to another site, or changes what an H is bonded to. It keeps any trapped electrons at every minimum and saddle on its way, and in r²SCAN has a barrier back of at least 0.15 eV. Its barrier is r²SCAN's highest saddle over the start, with no zero-point energy or correction for images. Where it has several, those within 0.1 eV of that one were tested too, and some lower ones, as where its prefactor is large. Its rate adds the waiting time over any of them that lengthens the wait by a quarter or more in some method. An untested one may still be the slowest. A rate is along that one way, and counts no time in any minimum but the start. A hop's end may fall further. A single hop may be undone, so these aren't the activation energies of diffusion. Climbing-image nudged elastic bands (NEBs) ran towards the likeliest neighbouring minima. A saddle was sought at each hump, and any that converged was relaxed down both sides, until saddles, or NEBs with no hump, joined the two ends, or a few rounds had run. The lowest hops found are given, with each sort of end in turn. Rates are from harmonic transition-state theory with quantum modes and no thermal expansion, times Skodje and Truhlar's tunnelling factor for a parabolic barrier. A prefactor is one saddle's rate divided by exp(−barrier/kT), so it includes the zero-point energy, which the barrier leaves out. Every method's rate has r²SCAN's prefactor, in which any other mode within 15 cm⁻¹ of zero counts as 15. The modes are the whole cell's, at the lower cutoff. Structures and charges are r²SCAN's. In, Ga and Zn count as bonded to O within 2.65, 2.35 and 2.5 Å, and to H within 2.45, 2.2 and 2.25. A bond to O is broken or made if it passes that by 0.15 Å on both sides. Coordinates are in Å from the O, the vacant site, the H or the middle of two H.", "film's_making": "The film is modelled by 7 cubic, periodic and stoichiometric cells of 174 atoms, with no surface and no hydrogen of their own. A learned potential cooled each from a melt, at 30 K/ps from 1,900 to 700 K, at no pressure. Most compositions were cooled more slowly, but those like this one then tend to crystallise. 1 more of this film's cells was dropped for beginning to crystallise. r²SCAN relaxed the cells to zero pressure, though a cube keeps a shear stress of about 1 GPa, and aged them: it put a vacancy (neutral, and +2) or a proton at each O, or a hydride beside each metal atom, relaxed, undid that and relaxed again, and kept any form that was over 0.04 eV lower with no O–O or metal–metal bond. A wider search can still find lower ones. A sputtered or ALD film isn't made so, and its structure may differ.", "known_errors": "At 34 sites r²SCAN's search was repeated with twice the effort and another seed. Of their 50 lowest barriers, 37 stayed within 0.05 eV. The rest moved by a median of 24%, and three several-fold, mostly as the defect began in another form. At the full cutoff and with opposite finite differences, 12 hops' r²SCAN prefactors moved by 0.08 of a decade (root mean square; 20%), but the harmonic approximation itself wasn't tested. Converged again in cells eight times as large, in r²SCAN at the lower cutoff, 61 barriers moved by 0.10 eV (root mean square; 12% of their mean), and most where the defect rearranges the film widely. Nine more had saddles whose filled level lay over r²SCAN's conduction edge or within 0.3 eV of it, and at least four of those ionised. Even with their electrons kept at the defect, the nine fell by 25% on average (17% in HSE06 at those structures), and two by over 75%. At the same structures, 31 r²SCAN barriers differed in VASP by 0.05 eV (root mean square; 6%). Against the RPA at the same structures, 36 barriers of defects with H were on average 12% lower in r²SCAN, and 7 to 8% in HSE06 and DD-PBE0, while HISS's scattered by 12%. For 24 of bare vacancies, the root mean square difference was 5% in HSE06 and DD-PBE0, 10% in r²SCAN and 14% in HISS.", "lab_check": "We found no measured barrier or rate that is known to be this defect's, so these values are unchecked. Models of films' anneals and transistors' drift that were built on like calculations have missed their tests against measurements.", "cell": {"atoms": "In60 Zn12 O102", "side_Å": 13.24, "film's_density_g/cm³": 6.63}, "site": "cell 6, site 100 (In2Zn), an O that was chosen at random, apart from its cell's others", "charges": [{"charge": "+1", "start": {"vacant_O_site_in_the_perfect_film": {"its_metals_(and_how_many_O_each_has)": "Zn at 1.90 Å (4 O), In at 2.09 Å (6 O), In at 2.22 Å (6 O)", "Bader_charge_e": -1.28, "electron's_potential_energy_over_the_mean_at_O_eV": 0.73}, "hydrogen_is": "H on metal", "hydrogen": [{"nearest_O_Å": 2.718, "its_metals": "Zn at 1.62 Å (3 O), In at 1.90 Å (5 O)", "Bader_charge_e": -0.42}]}, "search": "49 relaxations at neighbouring places, 23 NEBs and 24 saddles", "ionising": "It can give electrons to the conduction band, as it becomes a hydroxyl. In r²SCAN the lowest such way found has its top 0.88 eV over the start. That is only an upper bound, and has no rate, since the band lies well over its true edge at this k-point.", "hops": "None with a converged saddle and its electrons trapped all the way was found within about 3 eV, which doesn't show that there is none."}], "note_on_the_runs": "A run of rough relaxations has up to four, with the time of all and the steps of the longest.", "run_times": ["rough r²SCAN relaxations of a search, in our DFT code, 14 runs (174 atoms): 526 to 2,155 s each on 4 vCPUs (AMD EPYC, Intel Xeon).", "rough r²SCAN bands, with their saddles and descents, in our DFT code, 23 runs (174 atoms): 91 to 2,285 s each on 8 vCPUs (AMD EPYC, Intel Xeon).", "r²SCAN saddle search and single point, in our DFT code (174 atoms): 221 s on 8 vCPUs (AMD EPYC)."]}